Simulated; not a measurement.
{"material": "Fddd Sc₂Se₃(001) on Pnma MoO₃(100)", "family": "junctions of semiconductors and insulators", "design": {"substrate": "MoO3", "film": "Sc2Se3", "fit": 1}, "method": "One abrupt interface between two stoichiometric slabs in vacuum, at 0 K, with the film strained to the substrate. Indices are on the axes of each space group's standard setting. Each crystal was relaxed beforehand in r²SCAN+rVV10 in VASP. The learned potential PET-MAD ranked its faces and endings, and with D3 chose the arrangement, and but for magnetic metals and some other magnets set the film's thinning and inner displacements and each slab's far face, which DFT holds as they are. r²SCAN+rVV10 in our DFT code (PAW, 480 eV, dipole correction) relaxed up to 6 Å on each side of the interface, and the same atoms of each slab alone, for up to three pairs of endings. The values are those of the pair with the highest work of separation less the cost of its two cuts, which is the potential's less what the bare slabs gain in DFT. Band edges are those of the unstrained bulk crystals in HSE06, plus any spin–orbit shift from r²SCAN in VASP, lined up by the atoms' potentials in each slab's middle, and followed to the interface along any field there.", "check_against_measurements": {"summary": "The valence offsets were compared with published measurements on 103 pairs, whatever face was measured, and the conduction offsets on 40, many of them derived from measured gaps. They were 0.91 and 0.93 eV off (root mean square). Half of the valence offsets were within 0.38 eV, but 19 missed by over 1 eV, and the worst by 3.9 eV. Sorted afterwards, those with a face that is said to be made neutral by a partly filled plane, or with a warning of a field, did no better than predicting no change, and those with a gap of over 6 eV were about 1.2 eV off. The work and the dipole are unchecked. About a fifth of the library was added after this comparison: most of its magnets, ordered alloys and semimetals, every crystal of over 24 atoms, and those with Pr, Nd or a noble gas.", "properties": {"valence offset": {"bar": "missed, with a mean error in a change of 0.92 eV, against a bar of 0.35 and 1.76 for predicting no change", "least_change_taken_as_resolved": "0.95 eV"}, "conduction offset": {"bar": "missed, with a mean error in a change of 0.70 eV, against a bar of 0.35 and 1.42 for predicting no change", "least_change_taken_as_resolved": "0.95 eV"}}}, "known_limit": "Our DFT code often warns that a k-mesh, which is shifted off Γ, lacks the crystal's symmetry. For 107 bulk crystals with that warning, the HSE06 gaps were within 0.1 eV of VASP's. Its effect on the slabs is untested.", "warnings": ["Nothing tests how far the two crystals would react in time, or whether this interface could be grown. Other faces, endings or oxygen contents can give very different values."], "caution": "Some of these results are doubtful; see the notes after them.", "substrate": {"formula": "MoO3", "space_group": "Pnma", "lattice_lengths_A": [13.616, 3.687, 3.901], "face": "(100)", "cells_in_the_ending": 1, "outer_planes_before_relaxing": "O, MoO at 1.8 Å, O at 2.2 Å", "on_the_relaxed_bare_face": "each element's outermost atom lies at a depth of 0.0 Å for O and 1.7 Å for Mo", "hse06_gap_eV": 3.2, "r2scan_rvv10_gap_without_spin_orbit_coupling_eV": 2.25, "spin_orbit_coupling_included": true, "bare_ionisation_energy_eV": 9.53, "bare_electron_affinity_eV": 6.32}, "film": {"formula": "Sc2Se3", "space_group": "Fddd", "lattice_lengths_A": [7.689, 10.84, 23.003], "face": "(001)", "cells_in_the_ending": 1, "outer_planes_before_relaxing": "ScSe₂, Sc₂Se₂ at 1.9 Å", "on_the_relaxed_bare_face": "each element's outermost atom lies at a depth of 0.0 Å for Se and 0.3 Å for Sc", "note": "The lattice lengths are the unstrained crystal's, and the bare levels the strained film's.", "hse06_gap_eV": 1.25, "r2scan_rvv10_gap_without_spin_orbit_coupling_eV": 0.9, "spin_orbit_coupling_included": true, "bare_ionisation_energy_eV": 5.51, "bare_electron_affinity_eV": 4.26}, "fit": "2 cells of Sc₂Se₃(001) on 6 of MoO₃(100), with [100] along [001], in 86.3 Å² and 224 atoms; the film is strained by +2.0% and +1.5% in the plane and −0.7% along its normal", "values": {"valence_offset_eV": 2.97, "conduction_offset_eV": 1.02, "work_of_separation_J_per_m2": 0.47, "shortest_distance_across_A": 2.25, "interface_dipole_eV": -1.04, "alignment": "staggered (type II), with the lower conduction edge in MoO₃ and the higher valence edge in Sc₂Se₃"}, "standard_errors": {"valence_offset_eV": 0.2, "conduction_offset_eV": 0.2, "interface_dipole_eV": 0.2}, "definitions": {"valence_offset_eV": "The film's valence edge less the substrate's.", "conduction_offset_eV": "The film's conduction edge less the substrate's.", "work_of_separation_J_per_m2": "The energy to part the interface into two relaxed slabs, with the film still strained.", "shortest_distance_across_A": "The shortest distance between an atom of the substrate and one of the film.", "interface_dipole_eV": "How far joining raises the film's levels against the substrate's, from where a common vacuum level puts them.", "standard_errors": "Rough allowances for tied endings, a field in a slab, charge in r²SCAN's bands or a semimetal's gap on the k-mesh. They aren't statistical, and leave out the method's own error."}, "search": ["the learned potential PET-MAD, with D3's dispersion, relaxed 32 placings, and has a work of separation of 0.63 J/m² for this one", "MoO₃ ends, before relaxing and in one cell of its face, in O, MoO at 1.8 Å, O at 2.2 Å", "Sc₂Se₃ ends, before relaxing and in one cell of its face, in ScSe₂, Sc₂Se₂ at 1.9 Å"], "other_endings": [], "bonding": "shortest distance across 2.25 Å (Sc–O, the film's atom first); contacts within 1.17 times their covalent radii and 0.7 Å of both atoms' shortest: Sc–O 4.6 per nm² at 2.25–2.32 Å", "structure": {"cell_A": [[0.0, 7.803, 0.0], [-11.061, 0.0, 0.0], [0.0, 0.0, 56.0]], "symbols": "O Mo O O O O Mo O O Mo O O O O Mo O O Mo O O O O Mo O O Mo O O O O Mo O O Mo O O O O Mo O O Mo O O O O Mo O O Mo O O O O Mo O O Mo O O O O Mo O O Mo O O O O Mo O O Mo O O O O Mo O O Mo O O O O Mo O O Mo O O O O Mo O O Mo O O O O Mo O O Mo O O O O Mo O O Mo O O O O Mo O O Mo O O O O Mo O O Mo O O O O Mo O O Mo O O O O Mo O Sc Se Se Sc Se Se Sc Se Se Sc Sc Se Se Sc Se Se Sc Se Se Sc Sc Se Se Sc Se Se Sc Se Se Sc Sc Se Se Sc Se Se Sc Se Se Sc Sc Se Se Sc Se Se Sc Se Se Sc Sc Se Se Sc Se Se Sc Se Se Sc Sc Se Se Sc Se Se Sc Se Se Sc Sc Se Se Sc Se Se Sc Se Se Sc", "substrate_atoms": 144, "positions_from_the_learned_potential_A": [[-6.45, 0.11, 6.74], [-6.45, 0.28, 8.4], [-6.46, 2.02, 8.61], [-4.61, 7.79, 8.94], [-6.46, 3.9, 10.77], [-4.61, 1.88, 11.07], [-4.61, 3.61, 11.3], [-4.61, 3.77, 12.97], [-6.45, 1.82, 13.56], [-6.45, 1.65, 15.23], [-6.45, 3.82, 15.45], [-4.61, 1.95, 15.76], [-6.45, 1.95, 17.58], [-4.61, 0.08, 17.89], [-4.61, 2.25, 18.11], [-4.61, 2.08, 19.78], [-6.45, 0.13, 20.37], [-6.42, 0.28, 22.02], [-6.4, 2.01, 22.29], [-4.59, 7.74, 22.67], [-6.41, 3.96, 24.56], [-4.61, 1.91, 24.62], [-4.64, 3.56, 25.09], [-4.81, 3.35, 26.79], [-6.45, 4.01, 6.74], [-6.45, 4.18, 8.4], [-6.46, 5.92, 8.61], [-4.61, 3.89, 8.94], [-6.46, 0.0, 10.77], [-4.61, 5.78, 11.07], [-4.61, 7.51, 11.3], [-4.61, 7.67, 12.97], [-6.45, 5.72, 13.56], [-6.45, 5.55, 15.23], [-6.45, 7.72, 15.45], [-4.61, 5.85, 15.76], [-6.45, 5.85, 17.58], [-4.61, 3.98, 17.89], [-4.61, 6.15, 18.11], [-4.61, 5.99, 19.78], [-6.45, 4.04, 20.37], [-6.43, 4.2, 22.02], [-6.44, 5.93, 22.27], [-4.59, 3.96, 22.64], [-6.42, 7.74, 24.55], [-4.58, 5.82, 25.25], [-4.62, 7.55, 25.13], [-4.79, 0.3, 26.75], [-2.77, 0.11, 6.74], [-2.77, 0.28, 8.4], [-2.77, 2.02, 8.61], [-0.93, 7.79, 8.94], [-2.77, 3.9, 10.77], [-0.93, 1.88, 11.07], [-0.92, 3.61, 11.3], [-0.92, 3.77, 12.97], [-2.77, 1.82, 13.56], [-2.77, 1.65, 15.23], [-2.77, 3.82, 15.45], [-0.92, 1.95, 15.76], [-2.77, 1.95, 17.58], [-0.92, 0.08, 17.89], [-0.92, 2.25, 18.11], [-0.92, 2.08, 19.78], [-2.77, 0.13, 20.37], [-2.78, 0.28, 22.03], [-2.83, 2.02, 22.3], [-0.97, 0.07, 22.64], [-2.78, 3.91, 24.71], [-0.89, 1.92, 25.08], [-0.88, 3.66, 24.96], [-0.49, 4.21, 26.55], [-2.77, 4.01, 6.74], [-2.77, 4.18, 8.4], [-2.77, 5.92, 8.61], [-0.93, 3.89, 8.94], [-2.77, 0.0, 10.77], [-0.93, 5.78, 11.07], [-0.92, 7.51, 11.3], [-0.92, 7.67, 12.97], [-2.77, 5.72, 13.56], [-2.77, 5.55, 15.23], [-2.77, 7.72, 15.45], [-0.92, 5.85, 15.76], [-2.77, 5.85, 17.58], [-0.92, 3.98, 17.89], [-0.92, 6.15, 18.11], [-0.92, 5.99, 19.78], [-2.77, 4.04, 20.37], [-2.78, 4.18, 22.03], [-2.73, 5.92, 22.3], [-0.98, 3.84, 22.69], [-2.75, 0.02, 24.71], [-0.95, 5.81, 24.53], [-0.87, 7.47, 24.95], [-0.45, 7.28, 26.62], [-10.14, 0.11, 6.74], [-10.14, 0.28, 8.4], [-10.14, 2.02, 8.61], [-8.3, 7.79, 8.94], [-10.14, 3.9, 10.77], [-8.3, 1.88, 11.07], [-8.3, 3.61, 11.3], [-8.3, 3.77, 12.97], [-10.14, 1.82, 13.56], [-10.14, 1.65, 15.23], [-10.14, 3.82, 15.45], [-8.3, 1.95, 15.76], [-10.14, 1.95, 17.58], [-8.3, 0.08, 17.89], [-8.3, 2.25, 18.11], [-8.3, 2.08, 19.78], [-10.14, 0.13, 20.37], [-10.16, 0.3, 22.03], [-10.14, 2.03, 22.23], [-8.28, 0.0, 22.58], [-10.16, 3.86, 24.26], [-8.23, 1.87, 24.61], [-8.33, 3.6, 24.84], [-8.65, 3.7, 26.48], [-10.14, 4.01, 6.74], [-10.14, 4.18, 8.4], [-10.14, 5.92, 8.61], [-8.3, 3.89, 8.94], [-10.14, 0.0, 10.77], [-8.3, 5.78, 11.07], [-8.3, 7.51, 11.3], [-8.3, 7.67, 12.97], [-10.14, 5.72, 13.56], [-10.14, 5.55, 15.23], [-10.14, 7.72, 15.45], [-8.3, 5.85, 15.76], [-10.14, 5.85, 17.58], [-8.3, 3.98, 17.89], [-8.3, 6.15, 18.11], [-8.3, 5.99, 19.78], [-10.14, 4.04, 20.37], [-10.16, 4.19, 22.03], [-10.2, 5.92, 22.26], [-8.28, 3.92, 22.57], [-10.18, 0.05, 24.29], [-8.34, 5.77, 24.73], [-8.33, 7.52, 24.85], [-8.61, 7.78, 26.48], [-7.96, 3.77, 48.89], [-10.52, 3.78, 49.26], [-5.4, 3.76, 49.26], [-10.72, 1.82, 47.43], [-7.94, 1.78, 47.28], [-7.97, 5.76, 47.28], [-10.72, 5.72, 47.41], [-5.25, 3.8, 45.49], [-10.65, 3.73, 45.48], [-7.95, 3.77, 45.39], [-5.18, 5.72, 43.54], [-7.9, 5.68, 43.52], [-8.0, 1.86, 43.51], [-7.95, 7.67, 41.68], [-10.71, 3.73, 41.65], [-5.18, 3.8, 41.65], [-7.95, 3.77, 41.61], [-8.0, 1.77, 39.78], [-7.9, 5.76, 39.78], [-5.18, 5.72, 39.76], [-2.42, 3.77, 37.83], [-5.14, 3.81, 37.8], [-10.76, 3.72, 37.8], [-5.18, 1.82, 35.97], [-7.95, 5.75, 35.94], [-7.95, 1.78, 35.94], [-5.18, 5.71, 35.9], [-10.77, 3.81, 34.07], [-5.14, 3.72, 34.07], [-2.42, 3.77, 34.04], [-5.17, 1.82, 32.09], [-7.89, 1.79, 32.19], [-8.03, 5.74, 32.18], [-7.94, 3.78, 30.25], [-5.17, 3.76, 30.29], [-10.73, 3.79, 30.18], [-7.94, 7.68, 30.23], [-8.18, 5.71, 28.53], [-7.67, 1.84, 28.53], [-5.05, 1.81, 28.41], [-2.43, 7.67, 48.89], [-4.99, 7.68, 49.26], [-10.93, 7.66, 49.26], [-5.19, 5.72, 47.43], [-2.41, 5.68, 47.28], [-2.44, 1.86, 47.28], [-5.19, 1.82, 47.41], [-10.78, 7.7, 45.49], [-5.12, 7.63, 45.48], [-2.42, 7.67, 45.39], [-10.72, 1.82, 43.54], [-2.37, 1.77, 43.52], [-2.47, 5.76, 43.51], [-2.42, 3.76, 41.68], [-5.18, 7.63, 41.65], [-10.71, 7.7, 41.65], [-2.42, 7.67, 41.61], [-2.47, 5.68, 39.78], [-2.37, 1.86, 39.78], [-10.71, 1.81, 39.76], [-7.95, 7.67, 37.83], [-10.67, 7.71, 37.8], [-5.23, 7.62, 37.8], [-10.71, 5.72, 35.97], [-2.42, 1.85, 35.94], [-2.42, 5.68, 35.94], [-10.71, 1.81, 35.9], [-5.23, 7.71, 34.07], [-10.67, 7.62, 34.07], [-7.95, 7.67, 34.04], [-10.73, 5.71, 32.03], [-2.35, 5.69, 32.19], [-2.48, 1.83, 32.2], [-2.42, 7.67, 30.24], [-10.76, 7.63, 30.18], [-5.15, 7.66, 30.28], [-2.42, 3.76, 30.23], [-2.41, 1.8, 28.48], [-2.49, 5.72, 28.51], [-10.9, 5.71, 28.25]], "relaxed_positions_A": [[-6.45, 0.11, 6.74], [-6.45, 0.28, 8.4], [-6.46, 2.02, 8.61], [-4.61, 7.79, 8.94], [-6.46, 3.9, 10.77], [-4.61, 1.88, 11.07], [-4.61, 3.61, 11.3], [-4.61, 3.77, 12.97], [-6.45, 1.82, 13.56], [-6.45, 1.65, 15.23], [-6.45, 3.82, 15.45], [-4.61, 1.95, 15.76], [-6.45, 1.95, 17.58], [-4.61, 0.08, 17.89], [-4.61, 2.25, 18.11], [-4.61, 2.08, 19.78], [-6.45, 0.13, 20.37], [-6.43, 0.28, 22.04], [-6.38, 2.03, 22.25], [-4.57, 7.76, 22.69], [-6.42, 3.95, 24.42], [-4.6, 1.92, 24.55], [-4.64, 3.59, 25.0], [-4.84, 3.37, 26.69], [-6.45, 4.01, 6.74], [-6.45, 4.18, 8.4], [-6.46, 5.92, 8.61], [-4.61, 3.89, 8.94], [-6.46, 0.0, 10.77], [-4.61, 5.78, 11.07], [-4.61, 7.51, 11.3], [-4.61, 7.67, 12.97], [-6.45, 5.72, 13.56], [-6.45, 5.55, 15.23], [-6.45, 7.72, 15.45], [-4.61, 5.85, 15.76], [-6.45, 5.85, 17.58], [-4.61, 3.98, 17.89], [-4.61, 6.15, 18.11], [-4.61, 5.99, 19.78], [-6.45, 4.04, 20.37], [-6.43, 4.19, 22.03], [-6.42, 5.94, 22.24], [-4.57, 3.99, 22.65], [-6.43, 7.76, 24.37], [-4.6, 5.83, 25.12], [-4.61, 7.57, 24.99], [-4.84, 0.32, 26.61], [-2.77, 0.11, 6.74], [-2.77, 0.28, 8.4], [-2.77, 2.02, 8.61], [-0.93, 7.79, 8.94], [-2.77, 3.9, 10.77], [-0.93, 1.88, 11.07], [-0.92, 3.61, 11.3], [-0.92, 3.77, 12.97], [-2.77, 1.82, 13.56], [-2.77, 1.65, 15.23], [-2.77, 3.82, 15.45], [-0.92, 1.95, 15.76], [-2.77, 1.95, 17.58], [-0.92, 0.08, 17.89], [-0.92, 2.25, 18.11], [-0.92, 2.08, 19.78], [-2.77, 0.13, 20.37], [-2.77, 0.3, 22.03], [-2.83, 2.04, 22.26], [-0.97, 0.1, 22.62], [-2.77, 3.92, 24.65], [-0.88, 1.93, 25.07], [-0.88, 3.68, 24.95], [-0.48, 4.23, 26.53], [-2.77, 4.01, 6.74], [-2.77, 4.18, 8.4], [-2.77, 5.92, 8.61], [-0.93, 3.89, 8.94], [-2.77, 0.0, 10.77], [-0.93, 5.78, 11.07], [-0.92, 7.51, 11.3], [-0.92, 7.67, 12.97], [-2.77, 5.72, 13.56], [-2.77, 5.55, 15.23], [-2.77, 7.72, 15.45], [-0.92, 5.85, 15.76], [-2.77, 5.85, 17.58], [-0.92, 3.98, 17.89], [-0.92, 6.15, 18.11], [-0.92, 5.99, 19.78], [-2.77, 4.04, 20.37], [-2.77, 4.2, 22.03], [-2.72, 5.94, 22.26], [-0.97, 3.86, 22.67], [-2.75, 0.03, 24.65], [-0.95, 5.83, 24.52], [-0.85, 7.5, 24.96], [-0.43, 7.27, 26.61], [-10.14, 0.11, 6.74], [-10.14, 0.28, 8.4], [-10.14, 2.02, 8.61], [-8.3, 7.79, 8.94], [-10.14, 3.9, 10.77], [-8.3, 1.88, 11.07], [-8.3, 3.61, 11.3], [-8.3, 3.77, 12.97], [-10.14, 1.82, 13.56], [-10.14, 1.65, 15.23], [-10.14, 3.82, 15.45], [-8.3, 1.95, 15.76], [-10.14, 1.95, 17.58], [-8.3, 0.08, 17.89], [-8.3, 2.25, 18.11], [-8.3, 2.08, 19.78], [-10.14, 0.13, 20.37], [-10.15, 0.31, 22.03], [-10.15, 2.05, 22.22], [-8.28, 0.03, 22.53], [-10.16, 3.86, 24.24], [-8.22, 1.88, 24.56], [-8.32, 3.62, 24.82], [-8.66, 3.68, 26.45], [-10.14, 4.01, 6.74], [-10.14, 4.18, 8.4], [-10.14, 5.92, 8.61], [-8.3, 3.89, 8.94], [-10.14, 0.0, 10.77], [-8.3, 5.78, 11.07], [-8.3, 7.51, 11.3], [-8.3, 7.67, 12.97], [-10.14, 5.72, 13.56], [-10.14, 5.55, 15.23], [-10.14, 7.72, 15.45], [-8.3, 5.85, 15.76], [-10.14, 5.85, 17.58], [-8.3, 3.98, 17.89], [-8.3, 6.15, 18.11], [-8.3, 5.99, 19.78], [-10.14, 4.04, 20.37], [-10.16, 4.2, 22.03], [-10.21, 5.94, 22.24], [-8.29, 3.96, 22.53], [-10.16, 0.03, 24.27], [-8.32, 5.78, 24.7], [-8.3, 7.54, 24.81], [-8.55, 7.78, 26.44], [-7.97, 3.77, 48.8], [-10.53, 3.77, 49.17], [-5.41, 3.75, 49.17], [-10.73, 1.82, 47.34], [-7.95, 1.78, 47.19], [-7.98, 5.75, 47.18], [-10.73, 5.72, 47.32], [-5.26, 3.8, 45.4], [-10.67, 3.73, 45.39], [-7.97, 3.76, 45.3], [-5.2, 5.71, 43.45], [-7.92, 5.67, 43.42], [-8.01, 1.85, 43.42], [-7.96, 7.66, 41.59], [-10.73, 3.73, 41.55], [-5.2, 3.8, 41.56], [-7.96, 3.76, 41.52], [-8.01, 1.77, 39.69], [-7.91, 5.76, 39.69], [-5.2, 5.71, 39.66], [-2.43, 3.76, 37.74], [-5.15, 3.8, 37.71], [-10.78, 3.72, 37.71], [-5.2, 1.81, 35.88], [-7.96, 5.75, 35.84], [-7.96, 1.78, 35.84], [-5.2, 5.71, 35.81], [-10.78, 3.8, 33.98], [-5.15, 3.72, 33.97], [-2.43, 3.76, 33.95], [-5.18, 1.81, 32.04], [-7.9, 1.79, 32.06], [-8.03, 5.74, 32.06], [-7.94, 3.78, 30.16], [-5.18, 3.73, 30.17], [-10.74, 3.8, 30.09], [-7.95, 7.66, 30.13], [-8.15, 5.71, 28.39], [-7.69, 1.84, 28.41], [-5.07, 1.8, 28.29], [-2.44, 7.67, 48.8], [-5.0, 7.68, 49.17], [-10.94, 7.65, 49.17], [-5.2, 5.72, 47.34], [-2.42, 5.68, 47.19], [-2.45, 1.85, 47.18], [-5.2, 1.82, 47.32], [-10.79, 7.7, 45.4], [-5.14, 7.63, 45.39], [-2.44, 7.66, 45.3], [-10.73, 1.81, 43.45], [-2.39, 1.77, 43.42], [-2.48, 5.75, 43.42], [-2.43, 3.76, 41.59], [-5.2, 7.63, 41.55], [-10.73, 7.7, 41.56], [-2.43, 7.67, 41.52], [-2.48, 5.67, 39.69], [-2.38, 1.85, 39.69], [-10.73, 1.81, 39.66], [-7.96, 7.66, 37.74], [-10.68, 7.7, 37.71], [-5.25, 7.62, 37.71], [-10.73, 5.71, 35.88], [-2.43, 1.85, 35.84], [-2.43, 5.68, 35.84], [-10.73, 1.81, 35.81], [-5.25, 7.7, 33.98], [-10.68, 7.62, 33.97], [-7.96, 7.66, 33.95], [-10.74, 5.71, 32.01], [-2.37, 5.68, 32.05], [-2.49, 1.83, 32.06], [-2.43, 7.66, 30.14], [-10.76, 7.6, 30.1], [-5.16, 7.68, 30.17], [-2.43, 3.75, 30.12], [-2.43, 1.79, 28.32], [-2.5, 5.72, 28.36], [-10.89, 5.7, 28.21]], "largest_force_eV_per_A": 0.04}, "notes_on_the_results": {"warnings": ["In r²SCAN's narrower gaps the two crystals' bands overlap, so charge that passes between them may make the offsets too small."]}, "run_times": ["structure search with the learned potential PET-MAD and D3 (224 atoms): 734 s on 16 vCPUs (AMD EPYC).", "r²SCAN+rVV10 potentials and edges of a bulk crystal in our DFT code, 2 runs (16 to 20 atoms): 6 to 9 s each on 16 vCPUs (AMD EPYC).", "HSE06 band edges of a bulk crystal in our DFT code (16 atoms): 13 s on 16 vCPUs (Intel Xeon).", "HSE06 band edges of a bulk crystal in our DFT code (20 atoms): 35 s on 60 vCPUs (AMD EPYC).", "r²SCAN+rVV10 relaxation of a slab in our DFT code, 3 runs (80 to 224 atoms): 51 to 865 s each on 16 vCPUs (AMD EPYC).", "r²SCAN+rVV10 single point of a slab in our DFT code, 3 runs (80 to 224 atoms): 90 to 678 s each on 16 vCPUs (AMD EPYC)."]}